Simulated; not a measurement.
{"formula": "Ba2SiP2", "space_group": "P2_1/c", "property": "Seebeck coefficient against doping and temperature", "of": {"carriers": "holes"}, "method": {"name": "Boltzmann equation at a constant relaxation time, on r²SCAN's bands with spin–orbit coupling and without rVV10", "program": "The DFT code and BoltzTraP2 26.3.1", "known_error": "In our tests on 18 doped crystals with gaps under 1 eV in r²SCAN, it missed 76 measured coefficients by 24 μV/K in the median, and nine in ten by under 100. Our checks add no k-points between the lines that a note describes, so a value can occasionally be off by several times what they show, above all where many bands cross near an edge, as in a supercell."}, "notes": ["The undoped values hang on the gap, and the coefficient above all on the assumption that electrons and holes have the same relaxation time. At 300 K they hold only for a perfect crystal, since a real one's defects can outnumber so few carriers.", "Each mass is that of one parabolic band with as many holes and the same conductivity or Seebeck coefficient. Those are of the holes alone, and count the undoped crystal's own among them.", "The values without an axis are for grains of all orientations side by side. In so low a symmetry the axes are the conductivity's principal ones, which are found anew at each doping and temperature.", "While one sign of carrier conducts, the coefficient depends on how the relaxation time changes with energy, and not on its length. The second set of values has scattering in proportion to the density of states, which in doped crystals missed measurements by more, nearly always falling short, and sometimes had the wrong sign.", "Doping only moves the Fermi level in the static crystal's bands, which is crude at 10²¹ per cm³. Phonon drag and polarons are left out, and whether the crystal can be so doped or so heated isn't calculated."], "caution": "Some of these results are doubtful; see the notes after them.", "values": {"net_doping_per_cm3": [1e+18, 1e+19, 1e+20, 1e+21], "seebeck_coefficient_microvolt_per_K": {"300 K": [453, 260, 105, 49], "600 K": [408, 369, 193, 80], "900 K": [-137, 229, 251, 100]}, "seebeck_coefficient_with_scattering_by_density_of_states_microvolt_per_K": {"300 K": [392, 201, 51, -23], "600 K": [343, 288, 108, -12], "900 K": [-147, 152, 158, 11]}, "seebeck_coefficient_by_axis_microvolt_per_K": {"best conducting": {"300 K": [457, 265, 106, 67], "600 K": [483, 363, 182, 105], "900 K": [-179, 219, 274, 124]}, "second": {"300 K": [460, 268, 114, 28], "600 K": [376, 391, 216, 51], "900 K": [71, 313, 237, 70]}, "third": {"300 K": [434, 241, 85, 40], "600 K": [312, 342, 168, 60], "900 K": [-281, 88, 222, 76]}}, "conductivity_over_relaxation_time_1e18_per_ohm_m_s": {"300 K": [0.036, 0.36, 3.1, 16], "600 K": [0.034, 0.28, 2.5, 15], "900 K": [0.24, 0.29, 1.9, 13]}, "conductivity_over_relaxation_time_by_axis_1e18_per_ohm_m_s": {"best conducting": {"300 K": [0.048, 0.48, 4.3, 25], "600 K": [0.043, 0.37, 3.4, 23], "900 K": [0.34, 0.38, 2.6, 20]}, "second": {"300 K": [0.036, 0.35, 3.3, 17], "600 K": [0.039, 0.31, 2.9, 15], "900 K": [0.19, 0.32, 2.3, 13]}, "third": {"300 K": [0.024, 0.23, 1.7, 6.9], "600 K": [0.021, 0.16, 1.3, 5.9], "900 K": [0.18, 0.17, 0.91, 4.9]}}, "undoped_seebeck_coefficient_microvolt_per_K": {"300 K": -269, "600 K": -200, "900 K": -188}, "undoped_seebeck_coefficient_with_scattering_by_density_of_states_microvolt_per_K": {"300 K": -215, "600 K": -186, "900 K": -186}, "undoped_seebeck_coefficient_by_axis_microvolt_per_K": {"best conducting": {"300 K": -464, "600 K": -290, "900 K": -226}, "second": {"300 K": 143, "600 K": 73, "900 K": -315}, "third": {"300 K": -412, "600 K": -337, "900 K": 16}}, "undoped_conductivity_over_relaxation_time_1e18_per_ohm_m_s": {"300 K": 4e-05, "600 K": 0.023, "900 K": 0.25}, "undoped_conductivity_over_relaxation_time_by_axis_1e18_per_ohm_m_s": {"best conducting": {"300 K": 5.2e-05, "600 K": 0.031, "900 K": 0.36}, "second": {"300 K": 3.6e-05, "600 K": 0.019, "900 K": 0.2}, "third": {"300 K": 3.2e-05, "600 K": 0.018, "900 K": 0.19}}, "undoped_carriers_of_each_sign_per_cm3": {"300 K": 420000000000000.0, "600 K": 2.8e+17, "900 K": 3.7e+18}, "fermi_level_below_the_valence_band_top_eV": {"300 K": [-0.07, -0.01, 0.09, 0.27], "600 K": [-0.21, -0.09, 0.05, 0.25], "900 K": [-0.27, -0.2, -0.02, 0.22]}, "conductivity_mass_in_electron_masses": {"300 K": [0.78, 0.79, 0.91, 1.7], "600 K": [1.0, 1.0, 1.1, 1.9], "900 K": [1.4, 1.4, 1.5, 2.2]}, "seebeck_mass_in_electron_masses": {"300 K": [0.73, 0.74, 0.82, 1.7], "600 K": [0.89, 0.89, 0.97, 1.4], "900 K": [1.0, 1.0, 1.1, 1.2]}, "highest_power_factor_over_relaxation_time_1e10_W_per_m_K2_s": {"300 K": 3.9, "600 K": 11, "900 K": 16}, "doping_at_that_power_factor_per_cm3": {"300 K": 1e+21, "600 K": 4e+20, "900 K": 4e+20}, "seebeck_coefficient_at_that_power_factor_microvolt_per_K": {"300 K": 49, "600 K": 115, "900 K": 159}, "with_a_coefficient_of_at_least_100_microvolt_per_K": {"highest_power_factor_over_relaxation_time_1e10_W_per_m_K2_s": {"300 K": 3.5}, "doping_at_that_power_factor_per_cm3": {"300 K": 7e+19}, "seebeck_coefficient_at_that_power_factor_microvolt_per_K": {"300 K": 128}}, "gap_of_these_bands_eV": 0.55}, "structure": {"cell": {"a": 8.529, "b": 9.501, "c": 7.42, "beta": 106.34}, "sites": [["Ba", "4e", 0.0087, 0.1464, 0.265], ["Ba", "4e", 0.4846, 0.6637, 0.1008], ["Si", "4e", 0.3619, 0.0127, 0.9641], ["P", "4e", 0.2418, 0.5917, 0.6557], ["P", "4e", 0.2467, 0.0941, 0.6794]], "relaxed_in": "r²SCAN+rVV10", "starting_structure": "a guess, made by putting other elements into another crystal's structure, and relaxing or resizing it with learned potentials"}, "ground_state": {"method": "r²SCAN+rVV10", "program": "dft", "energy_above_hull_meV_per_atom": 0, "magnetic_order": "none"}, "notes_on_the_results": {"notes": ["The undoped crystal's own electrons and holes change the coefficient by 10 μV/K or more up to 10¹⁸ per cm³ at 600 K and up to 10¹⁹ at 900 K, and the second set's often at heavier doping and lower temperature too. Those values, of which some even have their sign reversed, hang on the gap, and on giving electrons and holes the same relaxation time. r²SCAN usually makes a gap too narrow. HSE06 gives these bands a gap of 0.80 eV.", "The bands have a gap of 0.55 eV, against a gap of 0.55 eV without spin–orbit coupling.", "Within 0.3 eV of their top, the valence bands have maxima at Γ (one valley) and at a point near k = (0.42, 0, −0.13) (2 valleys, 0.22 eV lower). Here k is in the reciprocal axes of the conventional cell. Valleys with a barrier of under 15 meV between them count as one. Where two bands cross, the interpolation can make the crossing look like a valley.", "The sums count the calculated bands' states within 1.2 eV of the band edges, with BoltzTraP2's limit on the Fermi function's argument (fd._FD_XMAX) set to 60. For the second set, our script finds the mean squared velocity at each energy in bins of 0.005 meV, on up to eight randomly shifted k-meshes.", "BoltzTraP2 interpolated the bands from 826 k-points that symmetry leaves distinct, and misses further points near the edges by about 3 meV. The crystal's lattice planes lie up to 9.5 Å apart, so each k-point near a band edge was put on a line of 12 across the zone, at right angles to those planes. As a check, the sums were repeated with lines of half as many, and with a Fourier series that is smoother from one line to the next, each time with other random shifts. That changes the given tables of Seebeck coefficients and conductivities by 5% or less, with a coefficient's size taken as at least 86 μV/K and at most 500.", "The highest power factor is sought among the dopings of 10¹⁷ to 10²¹ per cm³ that give the coefficient the carriers' own sign, and leave the Fermi level within 0.5 eV of the gap. At 300 K it is still rising at one of those limits. At 300 K its coefficient is under 100 μV/K in size, so the carriers' own conduction of heat would leave a poor thermoelectric.", "The remaining notes are on the crystal's structure and ground state.", "At its size, the gap in r²SCAN+rVV10 is typically 20 to 40% too narrow, by our tests, and can be under half the real one."]}, "run_times": {"this_property": ["r²SCAN single point (20 atoms, 20 k-points): 15 s on 4 vCPUs (AMD EPYC).", "r²SCAN single point (20 atoms, 72 k-points): 8 s on 16 vCPUs (AMD EPYC).", "r²SCAN single point with band energies, 3 runs (20 atoms, 40 k-points): from 8 s (bands at 11 k-points) to 27 s (bands at 109 k-points) on 16 vCPUs (AMD EPYC), summing to 47 s.", "r²SCAN+SOC single point with band energies, 4 runs (20 atoms, 36 k-points): from 24 s (bands at 26 k-points) to 2.3 min (bands at 192 k-points) on 16 vCPUs, summing to 5.1 min.", "r²SCAN+SOC single point with band energies, 3 runs (20 atoms, 36 k-points, bands at 167 k-points): 2.3 to 6.7 min each on 16 vCPUs (Intel Xeon), summing to 15 min.", "BoltzTraP2, band interpolation and Boltzmann transport, 3 runs (20 atoms, 11 bands): from 11 s to 24 s (both of those: 826 irreducible k-points) on 4 vCPUs (AMD EPYC), summing to 52 s.", "BoltzTraP2, band interpolation and search for valleys (20 atoms, 11 bands, 331 irreducible k-points): 5 s on 4 vCPUs (AMD EPYC).", "Together these used 5.6 vCPU-hours."]}}